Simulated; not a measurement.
{"formula": "CuIr2O6", "space_group": "P4_2/mnm", "property": "altermagnetism and spin splitting", "method": {"name": "r²SCAN+U (U = 3 eV on Cu)", "program": "dft", "known_error": "Its classing of a given order agreed with a second analysis for all 137 antiferromagnets in our tests, so it is as sure as the calculated order and structure."}, "notes": ["These values belong to the calculated collinear order, which may well not be the real one, and another order would have others.", "The values leave out spin–orbit coupling.", "The remaining notes are on the crystal's structure and ground state.", "r²SCAN+U can choose the wrong magnetic order, or give one to a crystal that really has none."], "caution": "The crystal's structure or ground state is in some doubt; see the notes after the results.", "values": {"is_altermagnet": false, "largest_spin_moment_within_a_sphere_μB": 0.73, "best_other_order_less_best_altermagnet_meV_per_magnetic_atom": -11}, "structure": {"cell": {"a": 4.461, "c": 9.385}, "sites": [["Cu", "2a", 0, 0, 0], ["Ir", "4e", 0, 0, 0.3324], ["O", "4f", 0.3088, 0.3088, 0], ["O", "8j", 0.3025, 0.3025, 0.3292]], "relaxed_in": "r²SCAN+U (U = 3 eV on Cu)", "starting_structure": "a guess, made by putting other elements into another crystal's structure, and relaxing or resizing it with learned potentials"}, "ground_state": {"method": "r²SCAN+U", "program": "dft", "energy_above_hull_meV_per_atom": 0, "magnetic_order": "antiferromagnetic"}, "notes_on_the_results": {"notes": ["In the calculated order, spins are opposed in all of the Cu–Cu pairs at 4.46 Å and in half at 5.65 Å. The real crystal's pattern can be another.", "It isn't an altermagnet, since a translation takes one spin's atoms to the other's, which makes the two spins' bands the same at every k-point. Of the orders that were searched, the best altermagnet lies 11 meV per Cu higher.", "The remaining notes are on the crystal's structure and ground state.", "The crystal comes out as a metal with its U, which suits insulators: a U favours moments, and an order of charges or orbitals that would open a gap can be missed."]}}